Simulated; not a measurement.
{"series": "Core-level shifts of the host's atoms around a guest on a site of Zn next to an interstitial O in crystalline InGaZnO₄, with Ga and Zn ordered in rows", "what_changes": "the guest and the charge, and with them at times the shape or the kind of site", "about": "These values are gathered from the members' own records, and the series may have further members that aren't given here. A pair of members is compared in the methods that have both. The methods disagree on it if two put it in opposite orders, each by more than any stated margin, and it's otherwise too close to tell if one is within that margin. Signs are counted likewise. A percentage is null where the mean size is within the margin. Agreement between methods doesn't show that they're right.", "quantities": [{"quantity": "the O 1s shift of any O that is bonded to H, or else of the defect's own O, or else of the one whose bonds it changes most, or if our count of bonds finds none, of the one within 5.5 Å that has the largest initial-state shift, against its own site in the perfect crystal (or, if it's on none, the mean of the sites), in eV", "methods_and_checks": ["Each is a ΔSCF shift in VASP, with a whole core hole, on r²SCAN's structure in a cell of 168 sites, and is positive for a higher binding energy. A small v is a vacancy. This method missed its lab check: r²SCAN's shifts of hosts' atoms were a mean 56% off those measured for the same bonds at surfaces, at interfaces and in films, mostly too large at charged defects and too small at neutral ones, and its shifts of guests were 89% off. That of Si–H in silicon had the wrong sign, and no metal's line was checked."], "members": [{"member": "Al_Zn–O_i(+1)", "note": "The O is part of the defect itself, on no site of O's own or sharing one, and has 1 O at 1.46 Å, 1 Ga at 1.87 Å and 1 Al at 1.91 Å. The site of O that holds O and O is of kind 2 of 4, which has 2 Ga at 1.89 to 1.90 Å and 2 Zn at 1.99 to 2.34 Å in the perfect crystal.", "r²SCAN": 2.84, "HSE06": 3.05, "PBEsol": 2.69}, {"member": "Al_Zn–O_i(-1)", "note": "The O is part of the defect itself, on no site of O's own or sharing one, and has 1 Al at 1.76 Å, 1 Ga at 1.79 Å and 1 Zn at 2.04 Å. The empty site of O is of kind 2 of 4, which has 2 Ga at 1.89 to 1.90 Å and 2 Zn at 1.99 to 2.34 Å in the perfect crystal.", "r²SCAN": -1.75, "HSE06": -1.79, "PBEsol": -1.64}, {"member": "Mg_Zn–O_i(+2)", "note": "The O is part of the defect itself, on no site of O's own or sharing one, and has 2 O at 1.46 to 1.51 Å, 1 In at 2.29 Å and 1 Mg at 2.39 Å. With the hole the lowest empty level lies only 0.03 eV in r²SCAN above the highest filled one, at this k-point, and the far atoms feel only part of the charge that they do of a hole in the perfect crystal (51% in r²SCAN). So some charge may have fallen towards that hole, or another final state may lie close by, and this shift is less sure.", "r²SCAN": 5.07, "HSE06": 5.74}, {"member": "Mg_Zn–O_i(-2)", "note": "The O is part of the defect itself, on no site of O's own or sharing one, and has 1 Ga at 1.87 Å, 2 Zn at 1.96 to 2.16 Å, 1 Mg at 2.14 Å and 1 O at 2.39 Å.", "r²SCAN": -2.19, "HSE06": -2.22, "PBEsol": -2.01}], "agreement": {"margin": 0.1, "all methods": {"on_each_member's_sign": {"agree": 4, "disagree": 0}, "on_each_pair's_order": {"agree": 6, "disagree": 0}}, "HSE06 against r²SCAN": {"on_each_member's_sign": {"agree": 4, "disagree": 0}, "on_each_pair's_order": {"agree": 6, "disagree": 0}, "mean_difference": 0.202, "mean_absolute_difference_as_percent_of_the_mean_size": 8.0, "mean_absolute_difference_in_changes_between_members_as_percent_of_their_mean_size": 9.0}, "PBEsol against r²SCAN": {"on_each_member's_sign": {"agree": 3, "disagree": 0}, "on_each_pair's_order": {"agree": 3, "disagree": 0}, "mean_difference": 0.0467, "mean_absolute_difference_as_percent_of_the_mean_size": 6.5, "mean_absolute_difference_in_changes_between_members_as_percent_of_their_mean_size": 6.6}}}, {"quantity": "the Ga 2p shift of the defect's own Ga, or else of the one whose bonds it changes most, or if our count of bonds finds none, of the one within 5.5 Å that has the largest initial-state shift, against its own site in the perfect crystal (or, if it's on none, the mean of the sites), in eV", "methods_and_checks": ["Each is a ΔSCF shift in VASP, with a whole core hole, on r²SCAN's structure in a cell of 168 sites, and is positive for a higher binding energy. A small v is a vacancy. This method missed its lab check: r²SCAN's shifts of hosts' atoms were a mean 56% off those measured for the same bonds at surfaces, at interfaces and in films, mostly too large at charged defects and too small at neutral ones, and its shifts of guests were 89% off. That of Si–H in silicon had the wrong sign, and no metal's line was checked."], "members": [{"member": "Al_Zn–O_i(+1)", "note": "The Ga is on or near a site of its own, 1.9 Å from the nearest part of the defect, and has 4 O at 1.83 to 1.87 Å. It was chosen for its initial-state shift. The site of O that holds O and O is of kind 2 of 4, which has 2 Ga at 1.89 to 1.90 Å and 2 Zn at 1.99 to 2.34 Å in the perfect crystal.", "r²SCAN": 0.64, "HSE06": 0.67, "PBEsol": 0.61}, {"member": "Mg_Zn–O_i(-2)", "note": "The Ga is on or near a site of its own, 1.9 Å from the nearest part of the defect, and has 5 O at 1.87 to 1.99 Å. It was chosen for its initial-state shift.", "r²SCAN": -1.01, "HSE06": -1.04, "PBEsol": -0.96}], "agreement": {"margin": 0.1, "all methods": {"on_each_member's_sign": {"agree": 2, "disagree": 0}, "on_each_pair's_order": {"agree": 1, "disagree": 0}}, "HSE06 against r²SCAN": {"on_each_member's_sign": {"agree": 2, "disagree": 0}, "on_each_pair's_order": {"agree": 1, "disagree": 0}, "mean_difference": 0.0, "mean_absolute_difference_as_percent_of_the_mean_size": 3.6, "mean_absolute_difference_in_changes_between_members_as_percent_of_their_mean_size": 3.6}, "PBEsol against r²SCAN": {"on_each_member's_sign": {"agree": 2, "disagree": 0}, "on_each_pair's_order": {"agree": 1, "disagree": 0}, "mean_difference": 0.01, "mean_absolute_difference_as_percent_of_the_mean_size": 4.8, "mean_absolute_difference_in_changes_between_members_as_percent_of_their_mean_size": 4.8}}}]}